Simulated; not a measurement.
{"formula": "Nb12SnSb3", "space_group": "Pmmm", "property": "Bader charges", "method": {"name": "r²SCAN, with Bader's analysis of the density", "program": "our DFT code", "known_error": "In our tests on over 100 crystals, our DFT code's and VASP's mean charges of an element differed by 0.01 e in the median, and by about 0.3 e at most, in perchlorates, where our DFT code's match a calculation with all the electrons."}, "notes": ["A Bader charge is not an oxidation state: in a salt it's usually smaller, and in an alloy it also counts how the atoms share the space.", "Our own script averages the atoms' charges, and gives any maximum of the density on a bond between two like atoms of a non-metal or metalloid to those atoms.", "Electrons between the atoms, as in an electride, count as an atom's unless the density has a maximum there.", "The values leave out spin–orbit coupling."], "structure": {"cell": {"a": 5.287, "b": 5.287, "c": 10.575}, "sites": [["Nb", "2m", 0, 0.2478, 0], ["Nb", "2n", 0, 0.2491, 0.5], ["Nb", "2s", 0.5, 0, 0.1259], ["Nb", "2s", 0.5, 0, 0.3746], ["Nb", "4x", 0.2487, 0.5, 0.2512], ["Sn", "1f", 0.5, 0.5, 0], ["Sb", "1h", 0.5, 0.5, 0.5], ["Sb", "2q", 0, 0, 0.2497]], "relaxed_in": "r²SCAN", "starting_structure": "a guess, made by putting other elements into another crystal's structure, and relaxing or resizing it with learned potentials"}, "values": {"mean_charges_e": {"Nb": 0.37, "Sn": -0.97, "Sb": -1.14}, "mean_basin_volumes_Å3": {"Nb": 17.0, "Sn": 22.2, "Sb": 23.2}}, "ground_state": {"method": "r²SCAN", "program": "our DFT code", "energy_above_hull_meV_per_atom": 0, "magnetic_order": "none"}, "run_times": {"this_property": ["Our DFT code, r²SCAN single point with Bader charges (16 atoms, 294 k-points): 18 s on 16 vCPUs (AMD EPYC)."]}}